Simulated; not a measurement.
{"formula": "Fr2SnAs2S6", "space_group": "P-3m1", "property": "band gap", "method": {"name": "HSE06, without phonons or spin–orbit coupling, but for the values that name the coupling", "program": "dft", "known_error": "In our tests on 150 semiconductors to which it gave 1 to 4 eV, HSE06 missed the measured gap by 0.3 eV on average, and was up to about 1 eV too narrow in ionic ones."}, "notes": ["The change that spin–orbit coupling makes to the gap is from HSE06 made self-consistent with it.", "The remaining notes are on the crystal's structure and ground state.", "Nearly all the compounds of Fr from which the hull is built are copies of like elements' compounds, so a missing competing phase is likelier than usual."], "values": {"band_gap_eV": 1.2, "gap_type": "direct", "valence_top_at": "Γ", "conduction_bottom_at": "Γ", "least_direct_gap_eV": 1.2, "band_gap_with_spin_orbit_eV": 1.2, "least_direct_gap_with_spin_orbit_eV": 1.2}, "structure": {"cell": {"a": 6.795, "c": 7.975}, "sites": [["Fr", "2d", "1/3", "2/3", 0.3933], ["Sn", "1a", 0, 0, 0], ["As", "2d", "1/3", "2/3", 0.932], ["S", "6i", 0.1677, 0.8323, 0.7912]], "relaxed_in": "r²SCAN+rVV10", "starting_structure": "a guess, made by putting other elements into another crystal's structure, with its cell estimated from like compounds, by learned potentials and a fit to DFT's volumes"}, "ground_state": {"method": "r²SCAN+rVV10", "program": "dft", "energy_above_hull_meV_per_atom": 0, "band_gap_eV": 0.6, "band_gap_with_spin_orbit_eV": 0.61, "magnetic_order": "none"}, "run_times": {"this_property": ["HSE06 single point (11 atoms, 4×4×4 k-mesh): 19 s on 16 vCPUs (Intel Xeon).", "HSE06 single point with band energies (11 atoms, 18 k-points, bands at 1 k-point): 11 s on 16 vCPUs (Intel Xeon).", "HSE06+SOC single point with band energies (11 atoms, 18 k-points, bands at 1 k-point): 4.6 min on 32 vCPUs (Intel Xeon).", "Together these used 2.6 vCPU-hours."]}}